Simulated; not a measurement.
{"series": "Adsorption of the hydrogen halides on a free monolayer of h-BN", "what_changes": "the halogen", "about": "These values are gathered from the members' own records, and the series may have further members that aren't given here. A pair of members is compared in the methods that have both. The methods disagree on it if two put it in opposite orders, each by more than any stated margin, and it's otherwise too close to tell if one is within that margin. Signs are counted likewise. A percentage is null where the mean size is within the margin. Agreement between methods doesn't show that they're right.", "quantities": [{"quantity": "adsorption energy, in eV", "methods_and_checks": ["Plane-wave PAW DFT, with one adsorbate in a periodic slab's cell. A learned potential proposed the poses, r²SCAN+rVV10 relaxed the best, and the other functionals took its lowest structure, which they relaxed again on metals and left as it was elsewhere, so another form may be lower in them. Each value is for the lowest structure found in which the adsorbate stays whole, counted from the clean slab and the free adsorbate, and is negative for binding. A member that reacted in every start, or in effect in its lowest structure, is missing. Reactions weren't searched for and no barrier was calculated, so a member with no remark on a lower product may be only metastable too. Members can also differ in their cell, as each one's coverage shows, and unlike surfaces in their slab's thickness and in how fully they're ended."], "members": [{"member": "HF", "note": "0.7 per nm²; hydrogen-bonded; its class is unchecked against measurements", "r²SCAN+rVV10": -0.22, "rev-vdW-DF2": -0.2, "RPBE-D3": -0.21, "HSE06-D3": -0.19, "ωB97M-V": -0.19}, {"member": "HCl", "note": "0.7 per nm²; hydrogen-bonded; its class is unchecked against measurements", "r²SCAN+rVV10": -0.19, "rev-vdW-DF2": -0.18, "RPBE-D3": -0.21, "HSE06-D3": -0.2, "ωB97M-V": -0.17}, {"member": "HBr", "note": "0.7 per nm²; hydrogen-bonded; its class is unchecked against measurements", "r²SCAN+rVV10": -0.2, "rev-vdW-DF2": -0.19, "RPBE-D3": -0.21, "HSE06-D3": -0.22, "ωB97M-V": -0.18}], "agreement": {"margin": 0.05, "all methods": {"on_each_member's_sign": {"agree": 3, "disagree": 0}, "on_each_pair's_order": {"agree": 0, "disagree": 0, "too_close_to_tell": 3}}, "rev-vdW-DF2 against r²SCAN+rVV10": {"on_each_member's_sign": {"agree": 3, "disagree": 0}, "on_each_pair's_order": {"agree": 0, "disagree": 0, "too_close_to_tell": 3}, "mean_difference": 0.0133, "mean_absolute_difference_as_percent_of_the_mean_size": 6.6, "mean_absolute_difference_in_changes_between_members_as_percent_of_their_mean_size": null}, "RPBE-D3 against r²SCAN+rVV10": {"on_each_member's_sign": {"agree": 3, "disagree": 0}, "on_each_pair's_order": {"agree": 0, "disagree": 0, "too_close_to_tell": 3}, "mean_difference": -0.00667, "mean_absolute_difference_as_percent_of_the_mean_size": 6.6, "mean_absolute_difference_in_changes_between_members_as_percent_of_their_mean_size": null}, "HSE06-D3 against r²SCAN+rVV10": {"on_each_member's_sign": {"agree": 3, "disagree": 0}, "on_each_pair's_order": {"agree": 0, "disagree": 0, "too_close_to_tell": 3}, "mean_difference": 0.0, "mean_absolute_difference_as_percent_of_the_mean_size": 9.8, "mean_absolute_difference_in_changes_between_members_as_percent_of_their_mean_size": null}, "ωB97M-V against r²SCAN+rVV10": {"on_each_member's_sign": {"agree": 3, "disagree": 0}, "on_each_pair's_order": {"agree": 0, "disagree": 0, "too_close_to_tell": 3}, "mean_difference": 0.0233, "mean_absolute_difference_as_percent_of_the_mean_size": 11.5, "mean_absolute_difference_in_changes_between_members_as_percent_of_their_mean_size": null}}}]}